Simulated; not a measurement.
{"material": "R-3m KPrS₂(10-11) on Cc Cu₂SiSe₃(010)", "family": "junctions of semiconductors and insulators", "design": {"substrate": "Cu2SiSe3", "film": "KPrS2", "fit": 1}, "method": "One abrupt interface between two stoichiometric slabs in vacuum, at 0 K, with the film strained to the substrate. Indices are on the axes of each space group's standard setting. Each crystal was relaxed beforehand in r²SCAN+rVV10 in VASP. The learned potential PET-MAD ranked its faces and endings, and with D3 chose the arrangement, and but for magnetic metals and some other magnets set the film's thinning and inner displacements and each slab's far face, which DFT holds as they are. r²SCAN+rVV10 in our DFT code (PAW, 480 eV, dipole correction) relaxed up to 6 Å on each side of the interface, and the same atoms of each slab alone, for up to three pairs of endings. The values are those of the pair with the highest work of separation less the cost of its two cuts, which is the potential's less what the bare slabs gain in DFT. Band edges are those of the unstrained bulk crystals in HSE06, plus any spin–orbit shift from r²SCAN in VASP, lined up by the atoms' potentials in each slab's middle, and followed to the interface along any field there.", "check_against_measurements": {"summary": "The valence offsets were compared with published measurements on 103 pairs, whatever face was measured, and the conduction offsets on 40, many of them derived from measured gaps. They were 0.91 and 0.93 eV off (root mean square). Half of the valence offsets were within 0.38 eV, but 19 missed by over 1 eV, and the worst by 3.9 eV. Sorted afterwards, those with a face that is said to be made neutral by a partly filled plane, or with a warning of a field, did no better than predicting no change, and those with a gap of over 6 eV were about 1.2 eV off. The work and the dipole are unchecked. About a fifth of the library was added after this comparison: most of its magnets, ordered alloys and semimetals, every crystal of over 24 atoms, and those with Pr, Nd or a noble gas.", "properties": {"valence offset": {"bar": "missed, with a mean error in a change of 0.92 eV, against a bar of 0.35 and 1.76 for predicting no change", "least_change_taken_as_resolved": "0.95 eV"}, "conduction offset": {"bar": "missed, with a mean error in a change of 0.70 eV, against a bar of 0.35 and 1.42 for predicting no change", "least_change_taken_as_resolved": "0.95 eV"}}}, "known_limit": "Our DFT code often warns that a k-mesh, which is shifted off Γ, lacks the crystal's symmetry. For 107 bulk crystals with that warning, the HSE06 gaps were within 0.1 eV of VASP's. Its effect on the slabs is untested.", "warnings": ["The 4f electrons of Pr are held in the core, as for a trivalent atom, by pslibrary's PAW files with an added f projector that was set by agreement with VASP.", "In real KPrS₂, 4f levels can lie inside this gap, which may then be narrower, and neither code has them.", "Nothing tests how far the two crystals would react in time, or whether this interface could be grown. Other faces, endings or oxygen contents can give very different values."], "caution": "Some of these results are doubtful; see the notes after them.", "substrate": {"formula": "Cu2SiSe3", "space_group": "Cc", "lattice_lengths_A": [6.653, 11.686, 6.659], "face": "(010)", "cells_in_the_ending": 1, "outer_planes_before_relaxing": "CuSiSe₂, Cu₂Se₂ at 2.0 Å", "on_the_relaxed_bare_face": "each element's outermost atom lies at a depth of 0.0 Å for Se, 1.0 Å for Si and 1.0 Å for Cu", "hse06_gap_eV": 1.41, "r2scan_rvv10_gap_without_spin_orbit_coupling_eV": 0.71, "spin_orbit_coupling_included": true, "bare_ionisation_energy_eV": 5.54, "bare_electron_affinity_eV": 4.13}, "film": {"formula": "KPrS2", "space_group": "R-3m", "lattice_lengths_A": [4.207, 4.207, 21.896], "face": "(10-11)", "cells_in_the_ending": 2, "outer_planes_before_relaxing": "K, S₂ at 0.9 Å, Pr₂ at 1.8 Å, S₂ at 2.7 Å", "on_the_relaxed_bare_face": "each element's outermost atom lies at a depth of 0.0 Å for K, 0.8 Å for S and 1.8 Å for Pr", "note": "The lattice lengths are the unstrained crystal's, and the bare levels the strained film's.", "hse06_gap_eV": 3.08, "r2scan_rvv10_gap_without_spin_orbit_coupling_eV": 2.54, "spin_orbit_coupling_included": true, "bare_ionisation_energy_eV": 5.18, "bare_electron_affinity_eV": 2.1}, "fit": "4 cells of KPrS₂(10-11) on 3 of Cu₂SiSe₃(010), with [01-1-1] along [101], in 126.1 Å² and 240 atoms; the film is strained by +3.0% and −1.7% in the plane and −0.2% along its normal", "values": {"valence_offset_eV": -1.0, "conduction_offset_eV": 0.66, "work_of_separation_J_per_m2": 0.4, "shortest_distance_across_A": 2.14, "interface_dipole_eV": -1.36, "alignment": "straddling (type I), with the lower conduction edge in Cu₂SiSe₃ and the higher valence edge in Cu₂SiSe₃"}, "standard_errors": {}, "definitions": {"valence_offset_eV": "The film's valence edge less the substrate's.", "conduction_offset_eV": "The film's conduction edge less the substrate's.", "work_of_separation_J_per_m2": "The energy to part the interface into two relaxed slabs, with the film still strained.", "shortest_distance_across_A": "The shortest distance between an atom of the substrate and one of the film.", "interface_dipole_eV": "How far joining raises the film's levels against the substrate's, from where a common vacuum level puts them."}, "search": ["the learned potential PET-MAD, with D3's dispersion, relaxed 32 placings, and has a work of separation of 0.46 J/m² for this one", "Cu₂SiSe₃ ends, before relaxing and in one cell of its face, in CuSiSe₂, Cu₂Se₂ at 2.0 Å", "KPrS₂(10-11) is made neutral by a partly filled outer plane, and ends, before relaxing and in 2 cells of its face, in K, S₂ at 0.9 Å, Pr₂ at 1.8 Å, S₂ at 2.7 Å", "the potential has no spin, and was given La in place of Pr"], "other_endings": [], "bonding": "shortest distance across 2.14 Å (S–Si, the film's atom first); contacts within 1.17 times their covalent radii and 0.7 Å of both atoms' shortest: S–Si 0.8 per nm² at 2.14 Å, K–Se 3.2 per nm² at 3.02–3.45 Å, K–Cu 2.4 per nm² at 3.25–3.79 Å, Pr–Se 1.6 per nm² at 3.38–3.57 Å", "structure": {"cell_A": [[-4.545, 6.317, 0.0], [-15.414, -6.317, 0.0], [0.0, 0.0, 60.48]], "symbols": "Se Se Si Cu Se Cu Cu Se Cu Si Se Se Se Se Si Cu Se Cu Cu Se Cu Si Se Se Se Se Si Cu Se Cu Cu Se Cu Si Se Se Se Se Si Cu Se Cu Cu Se Cu Si Se Se Se Se Si Cu Se Cu Cu Se Cu Si Se Se Se Se Si Cu Se Cu Cu Se Cu Si Se Se Se Se Si Cu Se Cu Cu Se Cu Si Se Se Se Se Si Cu Se Cu Cu Se Cu Si Se Se Se Se Si Cu Se Cu Cu Se Cu Si Se Se Se Se Si Cu Se Cu Cu Se Cu Si Se Se Se Se Si Cu Se Cu Cu Se Cu Si Se Se Se Se Si Cu Se Cu Cu Se Cu Si Se Se K S S Pr Pr S S K K S S Pr Pr S S K K S S Pr Pr S S K K S S Pr Pr S S K K S S Pr Pr S S K K S S Pr Pr S S K K S S Pr Pr S S K K S S Pr Pr S S K K S S Pr Pr S S K K S S Pr Pr S S K K S S Pr Pr S S K K S S Pr Pr S S K", "substrate_atoms": 144, "positions_from_the_learned_potential_A": [[-4.29, -0.91, 7.74], [-6.58, 2.44, 7.9], [-8.46, 3.4, 8.6], [-6.09, 0.26, 8.75], [-9.91, 2.3, 9.9], [-3.4, -0.16, 9.84], [-12.2, 3.07, 9.99], [-5.58, 5.5, 10.11], [-8.94, 3.16, 11.9], [-6.55, -0.16, 11.93], [-4.37, -0.76, 11.96], [-6.65, 2.24, 12.01], [-5.6, 5.4, 13.86], [-9.96, 2.39, 13.92], [-12.13, 3.01, 13.93], [-3.33, -0.0, 13.95], [-6.61, 2.36, 15.76], [-6.6, -0.02, 15.8], [-8.87, 3.14, 15.91], [-4.34, -0.8, 15.95], [-12.25, 3.16, 17.76], [-3.2, -0.15, 17.79], [-5.58, 5.54, 17.79], [-9.98, 2.25, 17.86], [-4.38, -0.91, 19.7], [-6.63, 2.39, 19.77], [-8.8, 3.01, 19.77], [-6.65, -0.0, 19.79], [-9.94, 2.36, 21.61], [-3.27, -0.02, 21.64], [-12.2, 3.14, 21.76], [-5.56, 5.52, 21.79], [-8.93, 3.16, 23.61], [-6.53, -0.15, 23.63], [-4.36, -0.77, 23.63], [-6.65, 2.25, 23.7], [-5.67, 5.36, 25.51], [-9.98, 2.46, 25.63], [-12.16, 3.07, 25.61], [-3.5, -0.13, 25.83], [-6.6, 2.2, 27.46], [-6.42, -0.25, 27.73], [-9.01, 2.85, 27.86], [-4.16, -1.0, 27.97], [-7.32, -2.67, 28.81], [-2.81, -0.13, 29.71], [-5.23, 5.39, 29.51], [-10.24, 2.38, 29.96], [-17.59, -0.91, 7.74], [-15.35, -3.88, 7.9], [-17.22, -2.92, 8.6], [-14.85, -6.05, 8.75], [-3.25, 2.3, 9.9], [-16.7, -0.16, 9.84], [-5.55, 3.07, 9.99], [-14.34, -0.82, 10.11], [-2.29, 3.16, 11.9], [-4.44, 6.16, 11.93], [-17.68, -0.76, 11.96], [-15.41, -4.07, 12.01], [-14.36, -0.91, 13.86], [-3.3, 2.39, 13.92], [-5.47, 3.01, 13.93], [-16.63, -0.0, 13.95], [-15.37, -3.96, 15.76], [-19.9, -0.02, 15.8], [-17.63, -3.18, 15.91], [-17.65, -0.8, 15.95], [-5.6, 3.16, 17.76], [-16.51, -0.15, 17.79], [-14.34, -0.77, 17.79], [-3.33, 2.25, 17.86], [-17.69, -0.91, 19.7], [-15.39, -3.93, 19.77], [-17.56, -3.31, 19.77], [-4.54, 6.31, 19.79], [-3.29, 2.36, 21.61], [-16.58, -0.02, 21.64], [-5.54, 3.14, 21.76], [-14.32, -0.8, 21.79], [-2.27, 3.16, 23.61], [-19.83, -0.15, 23.63], [-17.66, -0.77, 23.63], [-15.41, -4.07, 23.7], [-14.38, -0.96, 25.47], [-3.37, 2.26, 25.53], [-5.51, 2.97, 25.63], [-16.61, 0.07, 25.8], [-15.45, -4.04, 27.37], [-19.88, -0.09, 27.39], [-2.42, 2.8, 27.61], [-17.75, -1.09, 27.52], [-4.86, 3.12, 28.79], [-16.14, 0.25, 28.28], [-14.58, -0.83, 29.55], [-2.95, 2.17, 29.81], [-10.94, -0.91, 7.74], [-13.24, 2.44, 7.9], [-10.57, -2.92, 8.6], [-12.74, 0.26, 8.75], [-12.01, -4.02, 9.9], [-10.05, -0.16, 9.84], [-14.31, -3.24, 9.99], [-7.69, -0.82, 10.11], [-11.05, -3.16, 11.9], [-13.2, -0.16, 11.93], [-11.03, -0.76, 11.96], [-13.3, 2.24, 12.01], [-7.71, -0.91, 13.86], [-12.06, -3.93, 13.92], [-14.24, -3.31, 13.93], [-9.98, -0.0, 13.95], [-13.27, 2.36, 15.76], [-13.25, -0.02, 15.8], [-10.98, -3.18, 15.91], [-10.99, -0.8, 15.95], [-14.36, -3.16, 17.76], [-9.85, -0.15, 17.79], [-7.68, -0.77, 17.79], [-12.09, -4.07, 17.86], [-11.03, -0.91, 19.7], [-13.28, 2.39, 19.77], [-10.91, -3.31, 19.77], [-13.31, -0.0, 19.79], [-12.05, -3.96, 21.61], [-9.92, -0.02, 21.64], [-14.31, -3.18, 21.76], [-7.67, -0.8, 21.79], [-11.03, -3.16, 23.61], [-13.18, -0.15, 23.63], [-11.01, -0.77, 23.63], [-13.31, 2.25, 23.7], [-7.68, -0.87, 25.59], [-12.09, -3.89, 25.57], [-14.27, -3.35, 25.6], [-9.98, 0.03, 25.67], [-13.43, 2.58, 27.4], [-13.73, 0.2, 27.55], [-11.16, -2.84, 27.57], [-11.31, -0.52, 27.6], [-13.82, -2.9, 28.63], [-9.66, 0.63, 28.61], [-8.01, -0.55, 29.55], [-11.99, -4.16, 29.38], [-8.77, 4.17, 52.74], [-3.09, 0.57, 51.93], [-6.89, -0.9, 51.98], [-9.41, -0.39, 50.99], [-5.56, 1.29, 50.92], [-8.21, 2.23, 50.17], [-4.29, 3.76, 50.11], [-7.0, 5.22, 49.28], [-10.93, 3.61, 49.33], [-16.75, -4.41, 48.34], [-5.21, 0.32, 48.31], [-7.82, 1.25, 47.44], [-3.95, 2.81, 47.43], [-6.53, 3.67, 46.46], [-10.39, 2.09, 46.46], [-0.85, 0.33, 45.61], [-4.71, -1.25, 45.61], [-7.43, 0.15, 44.76], [-3.58, 1.73, 44.76], [-6.12, 2.59, 43.82], [-9.98, 1.01, 43.82], [-4.82, 5.03, 42.87], [-8.67, 3.45, 42.87], [-6.85, -1.46, 42.02], [-2.99, 0.11, 42.02], [-5.71, 1.51, 41.17], [-9.57, -0.07, 41.17], [-4.41, 3.96, 40.23], [-8.26, 2.38, 40.23], [-10.81, 3.23, 39.29], [-6.96, 4.81, 39.29], [-5.13, -0.1, 38.44], [-1.28, 1.48, 38.44], [-4.0, 2.88, 37.58], [-7.85, 1.3, 37.58], [-10.43, 2.15, 36.62], [-6.56, 3.73, 36.54], [-4.58, -1.73, 35.64], [-0.8, -0.16, 35.57], [-3.44, 1.35, 34.59], [-7.35, -0.29, 34.89], [-10.06, 1.07, 34.01], [-6.18, 2.76, 33.83], [-8.89, 3.42, 33.01], [-4.84, 5.25, 32.82], [-3.19, -0.59, 31.77], [-6.77, -1.87, 32.41], [-5.85, 0.97, 31.24], [-16.48, 1.01, 52.74], [-10.8, -2.59, 51.93], [-14.6, -4.05, 51.98], [-17.12, -3.55, 50.99], [-13.26, -1.87, 50.92], [-15.92, -0.93, 50.17], [-12.0, 0.6, 50.11], [-14.7, 2.06, 49.28], [-18.64, 0.45, 49.33], [-9.05, -1.25, 48.34], [-12.92, -2.84, 48.31], [-15.52, -1.91, 47.44], [-11.66, -0.34, 47.43], [-14.24, 0.51, 46.46], [-18.09, -1.07, 46.46], [-8.56, -2.83, 45.61], [-12.41, -4.41, 45.61], [-15.14, -3.01, 44.76], [-11.28, -1.43, 44.76], [-13.83, -0.57, 43.82], [-17.68, -2.15, 43.82], [-12.52, 1.87, 42.87], [-16.38, 0.29, 42.87], [-14.55, -4.62, 42.02], [-10.7, -3.04, 42.02], [-13.42, -1.64, 41.17], [-17.27, -3.22, 41.17], [-12.11, 0.8, 40.23], [-15.97, -0.78, 40.23], [-18.52, 0.08, 39.29], [-14.66, 1.66, 39.29], [-12.84, -3.26, 38.44], [-8.98, -1.68, 38.44], [-11.71, -0.28, 37.58], [-15.56, -1.86, 37.58], [-18.16, -1.0, 36.55], [-14.29, 0.57, 36.6], [-12.34, -4.89, 35.7], [-8.46, -3.3, 35.77], [-11.13, -1.83, 34.9], [-15.1, -3.45, 34.83], [-17.78, -1.98, 33.89], [-13.88, -0.43, 33.99], [-16.46, 0.49, 33.0], [-12.63, 2.11, 33.06], [-10.58, -3.51, 32.42], [-14.47, -5.07, 32.28], [-13.17, -2.33, 31.74]], "relaxed_positions_A": [[-4.29, -0.91, 7.74], [-6.58, 2.44, 7.9], [-8.46, 3.4, 8.6], [-6.09, 0.26, 8.75], [-9.91, 2.3, 9.9], [-3.4, -0.16, 9.84], [-12.2, 3.07, 9.99], [-5.58, 5.5, 10.11], [-8.94, 3.16, 11.9], [-6.55, -0.16, 11.93], [-4.37, -0.76, 11.96], [-6.65, 2.24, 12.01], [-5.6, 5.4, 13.86], [-9.96, 2.39, 13.92], [-12.13, 3.01, 13.93], [-3.33, -0.0, 13.95], [-6.61, 2.36, 15.76], [-6.6, -0.02, 15.8], [-8.87, 3.14, 15.91], [-4.34, -0.8, 15.95], [-12.25, 3.16, 17.76], [-3.2, -0.15, 17.79], [-5.58, 5.54, 17.79], [-9.98, 2.25, 17.86], [-4.38, -0.91, 19.7], [-6.63, 2.39, 19.77], [-8.8, 3.01, 19.77], [-6.65, -0.0, 19.79], [-9.94, 2.36, 21.61], [-3.27, -0.02, 21.64], [-12.2, 3.14, 21.76], [-5.56, 5.52, 21.79], [-8.93, 3.16, 23.61], [-6.53, -0.15, 23.63], [-4.36, -0.77, 23.63], [-6.65, 2.25, 23.7], [-5.63, 5.35, 25.53], [-9.94, 2.46, 25.64], [-12.13, 3.05, 25.6], [-3.43, -0.14, 25.82], [-6.57, 2.19, 27.48], [-6.38, -0.27, 27.75], [-8.94, 2.86, 27.89], [-4.12, -1.0, 27.96], [-7.33, -2.72, 28.87], [-2.79, -0.15, 29.74], [-5.2, 5.39, 29.57], [-10.15, 2.43, 29.95], [-17.59, -0.91, 7.74], [-15.35, -3.88, 7.9], [-17.22, -2.92, 8.6], [-14.85, -6.05, 8.75], [-3.25, 2.3, 9.9], [-16.7, -0.16, 9.84], [-5.55, 3.07, 9.99], [-14.34, -0.82, 10.11], [-2.29, 3.16, 11.9], [-4.44, 6.16, 11.93], [-17.68, -0.76, 11.96], [-15.41, -4.07, 12.01], [-14.36, -0.91, 13.86], [-3.3, 2.39, 13.92], [-5.47, 3.01, 13.93], [-16.63, -0.0, 13.95], [-15.37, -3.96, 15.76], [-19.9, -0.02, 15.8], [-17.63, -3.18, 15.91], [-17.65, -0.8, 15.95], [-5.6, 3.16, 17.76], [-16.51, -0.15, 17.79], [-14.34, -0.77, 17.79], [-3.33, 2.25, 17.86], [-17.69, -0.91, 19.7], [-15.39, -3.93, 19.77], [-17.56, -3.31, 19.77], [-4.54, 6.31, 19.79], [-3.29, 2.36, 21.61], [-16.58, -0.02, 21.64], [-5.54, 3.14, 21.76], [-14.32, -0.8, 21.79], [-2.27, 3.16, 23.61], [-19.83, -0.15, 23.63], [-17.66, -0.77, 23.63], [-15.41, -4.07, 23.7], [-14.37, -0.95, 25.49], [-3.35, 2.25, 25.55], [-5.49, 2.96, 25.63], [-16.64, 0.05, 25.76], [-15.45, -4.06, 27.38], [-19.84, -0.11, 27.46], [-2.41, 2.8, 27.64], [-17.71, -1.12, 27.5], [-4.85, 3.16, 28.8], [-16.14, 0.21, 28.36], [-14.46, -0.81, 29.48], [-2.97, 2.15, 29.82], [-10.94, -0.91, 7.74], [-13.24, 2.44, 7.9], [-10.57, -2.92, 8.6], [-12.74, 0.26, 8.75], [-12.01, -4.02, 9.9], [-10.05, -0.16, 9.84], [-14.31, -3.24, 9.99], [-7.69, -0.82, 10.11], [-11.05, -3.16, 11.9], [-13.2, -0.16, 11.93], [-11.03, -0.76, 11.96], [-13.3, 2.24, 12.01], [-7.71, -0.91, 13.86], [-12.06, -3.93, 13.92], [-14.24, -3.31, 13.93], [-9.98, -0.0, 13.95], [-13.27, 2.36, 15.76], [-13.25, -0.02, 15.8], [-10.98, -3.18, 15.91], [-10.99, -0.8, 15.95], [-14.36, -3.16, 17.76], [-9.85, -0.15, 17.79], [-7.68, -0.77, 17.79], [-12.09, -4.07, 17.86], [-11.03, -0.91, 19.7], [-13.28, 2.39, 19.77], [-10.91, -3.31, 19.77], [-13.31, -0.0, 19.79], [-12.05, -3.96, 21.61], [-9.92, -0.02, 21.64], [-14.31, -3.18, 21.76], [-7.67, -0.8, 21.79], [-11.03, -3.16, 23.61], [-13.18, -0.15, 23.63], [-11.01, -0.77, 23.63], [-13.31, 2.25, 23.7], [-7.65, -0.88, 25.6], [-12.07, -3.9, 25.57], [-14.27, -3.36, 25.61], [-9.94, 0.03, 25.64], [-13.4, 2.57, 27.4], [-13.59, 0.2, 27.52], [-11.13, -2.86, 27.56], [-11.24, -0.53, 27.58], [-13.81, -2.95, 28.65], [-9.63, 0.62, 28.66], [-7.96, -0.56, 29.56], [-11.93, -4.15, 29.39], [-8.81, 4.2, 52.71], [-3.13, 0.6, 51.9], [-6.92, -0.87, 51.96], [-9.45, -0.37, 50.97], [-5.59, 1.31, 50.9], [-8.25, 2.26, 50.15], [-4.33, 3.79, 50.09], [-7.03, 5.25, 49.25], [-10.97, 3.64, 49.31], [-16.79, -4.38, 48.31], [-5.25, 0.35, 48.29], [-7.85, 1.28, 47.42], [-3.98, 2.84, 47.41], [-6.57, 3.69, 46.44], [-10.42, 2.12, 46.44], [-0.89, 0.36, 45.59], [-4.74, -1.22, 45.59], [-7.46, 0.18, 44.74], [-3.61, 1.76, 44.74], [-6.16, 2.62, 43.8], [-10.01, 1.04, 43.8], [-4.85, 5.06, 42.85], [-8.71, 3.48, 42.85], [-6.88, -1.44, 42.0], [-3.03, 0.14, 42.0], [-5.75, 1.54, 41.15], [-9.6, -0.04, 41.15], [-4.44, 3.98, 40.21], [-8.3, 2.4, 40.21], [-10.84, 3.26, 39.26], [-6.99, 4.84, 39.26], [-5.17, -0.07, 38.41], [-1.31, 1.51, 38.41], [-4.03, 2.91, 37.56], [-7.89, 1.33, 37.56], [-10.46, 2.15, 36.66], [-6.59, 3.74, 36.58], [-4.63, -1.72, 35.66], [-0.83, -0.16, 35.58], [-3.47, 1.37, 34.62], [-7.39, -0.28, 34.86], [-10.1, 1.09, 34.01], [-6.21, 2.76, 33.86], [-8.93, 3.43, 33.15], [-4.85, 5.26, 32.93], [-3.19, -0.64, 31.79], [-6.8, -1.92, 32.37], [-5.84, 0.95, 31.3], [-16.51, 1.04, 52.71], [-10.83, -2.56, 51.9], [-14.63, -4.03, 51.96], [-17.15, -3.52, 50.97], [-13.3, -1.84, 50.9], [-15.95, -0.9, 50.15], [-12.04, 0.63, 50.09], [-14.74, 2.09, 49.25], [-18.68, 0.48, 49.31], [-9.08, -1.22, 48.31], [-12.96, -2.81, 48.29], [-15.56, -1.88, 47.42], [-11.69, -0.31, 47.41], [-14.28, 0.54, 46.44], [-18.13, -1.04, 46.44], [-8.6, -2.8, 45.59], [-12.45, -4.38, 45.59], [-15.17, -2.98, 44.74], [-11.32, -1.4, 44.74], [-13.87, -0.54, 43.8], [-17.72, -2.12, 43.8], [-12.56, 1.9, 42.85], [-16.41, 0.32, 42.85], [-14.59, -4.59, 42.0], [-10.73, -3.01, 42.0], [-13.46, -1.62, 41.15], [-17.31, -3.19, 41.15], [-12.15, 0.83, 40.21], [-16.0, -0.75, 40.21], [-18.55, 0.11, 39.26], [-14.7, 1.68, 39.26], [-12.87, -3.23, 38.41], [-9.02, -1.65, 38.41], [-11.74, -0.25, 37.56], [-15.6, -1.83, 37.56], [-18.19, -0.99, 36.6], [-14.32, 0.58, 36.65], [-12.37, -4.87, 35.76], [-8.5, -3.28, 35.79], [-11.16, -1.8, 34.89], [-15.14, -3.44, 34.84], [-17.81, -1.98, 33.92], [-13.91, -0.42, 34.02], [-16.5, 0.53, 33.16], [-12.7, 2.13, 33.19], [-10.62, -3.51, 32.42], [-14.48, -5.07, 32.3], [-13.25, -2.33, 31.79]], "largest_force_eV_per_A": 0.055}, "notes_on_the_results": {"warnings": ["KPrS₂'s bare levels, and so the dipole, are those of its partly filled plane, and may be far from a real surface's. So may the line-up, where the crystals hardly bond.", "The joined cell has rearranged, moving an atom of Si in Cu₂SiSe₃ by 1.2 Å, and another search could end elsewhere."]}, "run_times": ["structure search with the learned potential PET-MAD and D3 (240 atoms): 355 s on 16 vCPUs (Intel Xeon).", "r²SCAN+rVV10 potentials and edges of a bulk crystal in our DFT code, 2 runs (4 to 12 atoms): 5 to 14 s each on 16 vCPUs (AMD EPYC).", "HSE06 band edges of a bulk crystal in our DFT code (12 atoms): 31 s on 16 vCPUs (AMD EPYC).", "HSE06 band edges of a bulk crystal in our DFT code (4 atoms): 12 s on 16 vCPUs (AMD EPYC).", "r²SCAN+rVV10 relaxation of a slab in our DFT code, 3 runs (96 to 240 atoms): 230 to 2,303 s each on 16 vCPUs (AMD EPYC, Intel Xeon).", "r²SCAN+rVV10 single point of a slab in our DFT code (240 atoms): 551 s on 60 vCPUs (AMD EPYC).", "r²SCAN+rVV10 single point of a slab in our DFT code, 2 runs (96 to 144 atoms): 80 to 240 s each on 16 vCPUs (AMD EPYC)."]}